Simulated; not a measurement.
{"capacitor": "A film of polar (Pca2₁) Hf₀.₅Zr₀.₅O₂ (001), 8 cation planes thick, at the polar bulk's lattice, between Mo(110) electrodes, polarised upwards, with one added H atom between cation planes 5 and 6", "model": "It's a periodic stack at 0 K, which starts as one domain with abrupt, coherent interfaces, though the search may move their outermost anions. One slab of the electrode joins the film's top to the next image's bottom, which shorts the capacitor. The cell's area is 79.2 Å², each plane has 6 of the film's cations, and the electrodes are strained onto it. The alloy is one ordered arrangement, with the same composition in every layer, so its gap can differ from a random alloy's. Unless a change is named, the film starts stoichiometric, with each face ending in half of a plane of O, one for each outermost cation. Polarisation is counted from the cubic fluorite's, with every O kept between its two planes of cations.", "method": "Plane-wave PAW DFT in VASP 6.6.1 at 520 eV, with 2 irreducible k-points, Gaussian smearing of 0.15 eV and no spin. For each face the learned potential PET-MAD proposed structures, from a basin-hopping search of the registry and the outermost atoms' places, at one orientation of the electrode. Where it found several low ones, they were ranked by three DFT steps each, in a film of 6 cation planes whose middle was held as in the bulk. The whole stack's atoms and its third cell vector were then relaxed in r²SCAN+rVV10, with PET-MAD proposing the steps. Every other method is a single point on that structure. In that relaxed stack PET-MAD tried 24 places for the atom. After three DFT steps its best starts had 0.00 eV and 0.06 eV over the one that was relaxed in r²SCAN+rVV10, as a neutral cell. The defect repeats every 79 Å² (1.3×10¹⁴ cm⁻²), with its nearest image 5.2 Å away. A defect can trade electrons with the electrodes, and a charged one is then a sheet of charge, which can cost more than a dilute one would. The H comes from H₂ at 0 K, with no zero-point energy or correction of the molecule's binding. Where atoms took each other's sites, the defect is given where it ended. The bands' shifts are those of the electrostatic potential at the cations. A barrier is the distance from the Fermi level to the film's band edge, extrapolated to its outermost cations along the straight line of the electrostatic potential at its middle's atoms, whose slope is the field. In a polar (001) fluorite that line is fitted with a tail from each face, which falls to 31% a plane, so its field is the one that the middle would have without the faces' distortions. r²SCAN+rVV10's edges are those of a crystal that repeats the film's middle, on a Γ-centred mesh and without spin–orbit coupling. A layer's offset is null where it lacks a fifth or more of the bulk's anions.", "known_errors": "These energies have no measured values to be checked against. Faces of nearly the same energy can have very different barriers, and the search can miss a lower one. Between HfO₂, Hf₀.₅Zr₀.₅O₂ and ZrO₂ on one electrode, beyond the usual shift between those films, 30% of the barriers differed by over 0.25 eV (14% of their mean), and the worst by 2.5 eV, which can reverse the change on switching. So such a difference may come from the face that was found, and not from the film or electrode.", "numerical_checks": "The relaxation took 8 DFT points, and left a largest force of 0.021 eV/Å. A single point with spin ended with no moment over 0.05 µB.", "doubts": ["Some of these results are doubtful; see the notes after them."], "the_film's_bulk": {"lattice": "stress-free", "atoms_in_its_cell": 12, "that_cell's_r²SCAN+rVV10_edges_A": [5.245, 5.035, 5.057], "angles_deg": [90.0, 90.0, 90.0], "gaps_eV": {"r²SCAN+rVV10": 4.59, "PBEsol": 4.03, "LDA": 3.97, "RPBE": 4.14, "TASK": 5.33, "HSE06": 5.75}, "the_polar_phase's_r²SCAN+rVV10_polarisation_across_the_film_uC_per_cm2": 54.7, "its_PBEsol_optical_permittivity": 5.22}, "the_electrodes": {"crystal": "bcc Mo", "face": "Mo(110)", "r²SCAN+rVV10_bulk_a_b_c_A": [3.14, 3.14, 3.14], "principal_strains_to_fit_the_film_percent": [2.6, 0.7], "atomic_planes": 5, "atoms_in_its_first_plane": {"Mo": 11}}, "without_the_defect": {"outcome": "It stays polar, with 98% of the bulk's polarisation across its middle.", "r²SCAN+rVV10_barriers_at_the_bottom_and_top_eV": {"for_electrons": [1.57, 1.49], "for_holes": [3.03, 3.11]}, "r²SCAN+rVV10_upward_field_MV_per_cm": -0.4}, "r²SCAN+rVV10_surroundings": {"the_moved_or_added_atom": {"height_above_the_bottom_cation_plane_A": 10.42, "its_nearest_atoms_A": "O 0.97; O 1.92; O 2.30; O 2.40; Hf 2.44; Hf 2.48; O 2.51; O 2.55", "Bader_charge_e": 0.59}, "electrons_that_the_electrode's_own_atoms_gain_at_the_bottom_and_top_by_Bader": [0.08, 0.21], "cation_planes_from_the_bottom": {"height_A": [0.0, 2.5, 5.04, 7.57, 10.11, 12.69, 15.19, 17.69], "cations'_offset_above_their_layer's_anions_A": [null, 0.25, 0.26, 0.26, 0.29, 0.35, 0.34, null], "that_offset_in_the_bulk_A": [0.29, 0.29, 0.29, 0.29, 0.29, 0.29, 0.29, 0.29], "states_at_the_Fermi_level_per_eV_and_cation": [0.1, 0.0066, 0.00037, 3.5e-05, 5.9e-05, 0.00087, 0.01, 0.17], "cations'_mean_Bader_charge_e": [2.43, 2.67, 2.67, 2.67, 2.67, 2.67, 2.66, 2.23], "that_offset_without_the_defect_A": [null, 0.27, 0.28, 0.28, 0.29, 0.29, 0.28, null], "the_defect's_shift_of_the_bands_against_the_Fermi_level_eV": [-0.06, -0.14, -0.21, -0.29, -0.36, -0.24, -0.09, 0.02]}}, "r²SCAN+rVV10_structure": {"formula": "O96Hf24Zr24Mo55H1", "cell_A": [[5.245, 0.0, 0.0], [0.005, 15.105, 0.0], [1.527, 2.772, 31.663]], "only_these_atoms_are_printed": "those within 4.5 Å of the defect", "atoms_x_y_z_A": "O 4.07 3.61 6.30; Hf 0.20 2.63 7.54; Zr 2.80 15.07 7.58; O 1.95 1.67 8.27; O 4.58 0.94 8.30; O 4.58 5.97 8.30; O 1.21 14.05 8.84; O 1.23 4.00 8.85; O 3.89 3.60 8.85; O 3.85 13.66 8.85; Hf 5.02 14.90 10.08; Zr 2.50 2.68 10.10; Hf 5.10 5.02 10.11; H 5.12 2.25 10.42; O 0.59 1.68 10.73; O 3.27 0.90 10.73; O 3.31 5.91 10.76; O 1.35 14.13 11.36; O 4.09 3.56 11.37; O 1.40 3.99 11.40; O 3.98 13.64 11.40; Zr 2.80 0.00 12.66; Zr 2.81 5.01 12.67; Hf 0.19 2.72 12.79; O 1.98 1.77 13.19; O 4.62 0.91 13.21; O 3.89 3.62 13.94; O 1.27 4.10 13.96"}, "notes_on_the_results": {"doubts": ["Atoms of the film over 6 Å from the defect moved by up to 0.6 Å, so the energy includes a change in the film itself."]}, "run_times": ["r²SCAN+rVV10 relaxation of the film's bulk crystal in VASP (12 atoms): 974 s on 32 vCPUs (AMD EPYC).", "r²SCAN+rVV10, PBEsol, LDA, RPBE, TASK band edges of the film's bulk crystal in VASP (12 atoms): 110 s on 32 vCPUs (AMD EPYC).", "HSE06 band edges of the film's bulk crystal in VASP (12 atoms): 2,856 s on 32 vCPUs (AMD EPYC).", "r²SCAN+rVV10 Berry phases and PBEsol optical permittivity of the film's bulk crystal in VASP (12 atoms): 1,084 s on 32 vCPUs (AMD EPYC).", "r²SCAN+rVV10 relaxation of an electrode's bulk crystal in VASP (2 atoms): 164 s on 16 vCPUs (AMD EPYC).", "r²SCAN+rVV10 relaxation and single points of a molecule in VASP (2 atoms): 117 s on 16 vCPUs (AMD EPYC).", "search for an interface's structure with the learned potential PET-MAD, 2 runs (127 atoms): 973 to 1,125 s each on 32 vCPUs (AMD EPYC).", "first relaxation of a capacitor with the learned potential PET-MAD, 8 runs (163 to 199 atoms): 22 to 30 s each on 8 vCPUs (AMD EPYC).", "r²SCAN+rVV10 relaxation of a capacitor in VASP, with steps from PET-MAD, 11 runs (163 to 200 atoms): 1,521 to 5,478 s each on 32 vCPUs (AMD EPYC, Intel Xeon).", "search for a defect's site with the learned potential PET-MAD (199 atoms): 108 s on 32 vCPUs (Intel Xeon).", "r²SCAN+rVV10 single point of a capacitor in VASP, with Bader charges by critic2, 2 runs (199 to 200 atoms): 1,340 to 2,092 s each on 32 vCPUs (Intel Xeon).", "PBEsol, LDA, RPBE single points of a capacitor in VASP, 2 runs (199 to 200 atoms): 2,089 to 2,110 s each on 32 vCPUs (AMD EPYC).", "PBEsol single point of a capacitor in VASP, 2 runs (199 to 200 atoms): 1,332 to 2,037 s each on 32 vCPUs (AMD EPYC).", "r²SCAN+rVV10 single point of a capacitor with spin in VASP, 2 runs (199 to 200 atoms): 2,843 to 4,545 s each on 32 vCPUs (AMD EPYC, Intel Xeon).", "TASK single point of a capacitor in VASP (199 atoms): 3,344 s on 32 vCPUs (AMD EPYC).", "r²SCAN+rVV10 band edges and Berry phase of a crystal that repeats the film's middle in VASP (12 atoms): 83 s on 32 vCPUs (AMD EPYC)."]}